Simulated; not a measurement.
{"formula": "Ca2AgAl7", "space_group": "P4mm", "property": "orbital make-up of the electronic states", "method": {"name": "r²SCAN, with Löwdin's projections of the states", "program": "our DFT code", "known_error": "In our tests on 61 crystals, our DFT code and VASP agreed within 0.05 eV on a centre and 1 point on a share nine times in ten, but another choice of orbitals often changes a share by 10 to 60% of itself, and typically moves a centre by 0.1 eV, or by 0.3 for an early metal's d and 0.7 for a metal's p."}, "notes": ["Our DFT code projects the states on free atoms' orbitals, made orthogonal by Löwdin's method, and our own script averages over energy, so counts and shares are approximate.", "A shell's centre is the mean energy of the middle 80% of its filled states, over all its element's atoms, and its marks are the means around their 10% and 90% points. Its count includes its share of the bonds, so a formally empty shell has one too.", "Energies are from the Fermi level, and states are counted down to −12 eV, or −17 for Al 3p. A shell may have gaps between its marks, so its centre is a mean and needn't be a level. Weight in a distant band can pull a mark far out, and the centre too.", "Densities of states are of both spins, and are converged to about 5%, except beside narrow peaks and in dips. Those at the Fermi level are averaged over about 0.1 eV, so beside a steep edge they take in its tail.", "The rest of the states lies in shells that aren't named, such as most elements' outer s, or in no orbital, as between the atoms. Most metals' empty p shells aren't projected on, so their neighbours' counts and shares take in part of that weight.", "The empty d shell of Ca is projected on for the shares, and not for the counts.", "The d shell of Ca is wide enough to take in part of the neighbours' states, so its weight at the Fermi level can be too high."], "caution": "The crystal's structure or ground state is in some doubt; see the notes after the results.", "values": {"filled_shells": {"Ag 4d": {"electrons_per_atom": 9.7, "centre_eV": -5.82, "lower_mark_eV": -6.4, "upper_mark_eV": -4.9}, "Al 3p": {"electrons_per_atom": 2.4, "centre_eV": -3.19, "lower_mark_eV": -7.2, "upper_mark_eV": -0.8}}, "states_at_the_fermi_level_per_eV_per_atom": 0.23, "mean_states_per_eV_per_atom_in_ranges_from_the_fermi_level": {"−1.5 to 0 eV": 0.36, "−0.3 to 0 eV": 0.22, "0 to 0.3 eV": 0.2, "0 to 1.5 eV": 0.37}, "shares_at_the_fermi_level_percent": {"Al 3p": 59, "Ca 3d": 21, "Ag 4d": 2, "the rest": 19}, "states_at_the_fermi_level_per_eV_per_atom_of_its_element": {"Ca 3d": 0.24, "Ag 4d": 0.036, "Al 3p": 0.19}}, "structure": {"cell": {"a": 4.211, "c": 11.619}, "sites": [["Ca", "1a", 0, 0, 0], ["Ca", "1b", 0.5, 0.5, 0.4951], ["Ag", "1a", 0, 0, 0.3855], ["Al", "1a", 0, 0, 0.6051], ["Al", "1b", 0.5, 0.5, 0.1085], ["Al", "1b", 0.5, 0.5, 0.8872], ["Al", "2c", 0.5, 0, 0.2482], ["Al", "2c", 0.5, 0, 0.7474]], "relaxed_in": "r²SCAN", "starting_structure": "a guess, made by putting other elements into another crystal's structure, and relaxing or resizing it with learned potentials"}, "ground_state": {"method": "r²SCAN", "program": "our DFT code", "energy_above_hull_meV_per_atom": 0, "magnetic_order": "none"}, "notes_on_the_results": {"notes": ["Within 1.5 eV of the Fermi level the density of states, per eV and atom and averaged over about 0.1 eV, is highest (0.55) at +1.15 eV. Within 1.5 eV of the Fermi level it is lowest (0.19) at +0.20 eV.", "The remaining notes are on the crystal's structure and ground state.", "Learned potentials relaxed some other structures of this formula and put them higher, and DFT didn't calculate them, so one may still be lower."]}, "run_times": {"this_property": ["Our DFT code, r²SCAN single point with density of states, 2 runs (10 atoms, 243 k-points, 1,536-point k-mesh for the density of states): 16 to 20 s each on 16 vCPUs (AMD EPYC).", "Of these, the runs added for the analysis of the shells (methods run: r²SCAN) used 5.3 vCPU-minutes.", "Of these, the runs added for the analysis of the Fermi level (methods run: r²SCAN) used 4.3 vCPU-minutes.", "A calculation may also rest on runs that weren't added for it."]}}